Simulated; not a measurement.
{"formula": "CaAg3Al2", "space_group": "Cmmm", "property": "Bader charges", "method": {"name": "r²SCAN, with Bader's analysis of the density", "program": "our DFT code", "known_error": "In our tests on over 100 crystals, our DFT code's and VASP's mean charges of an element differed by 0.01 e in the median, and by about 0.3 e at most, in perchlorates, where our DFT code's match a calculation with all the electrons."}, "notes": ["Sites are numbered by element in the order of the structure's list, and are given only where an element's atoms differ by 0.05 e or more.", "A Bader charge is not an oxidation state: in a salt it's usually smaller, and in an alloy it also counts how the atoms share the space.", "Our own script averages the atoms' charges, and gives any maximum of the density on a bond between two like atoms of a non-metal or metalloid to those atoms.", "Electrons between the atoms, as in an electride, count as an atom's unless the density has a maximum there."], "caution": "The crystal's structure or ground state is in some doubt; see the notes after the results.", "structure": {"cell": {"a": 5.371, "b": 9.7, "c": 4.498}, "sites": [["Ca", "2a", 0, 0, 0], ["Ag", "2c", 0.5, 0, 0.5], ["Ag", "4i", 0, 0.3192, 0], ["Al", "4f", 0.25, 0.25, 0.5]], "relaxed_in": "r²SCAN", "starting_structure": "a guess, made by putting other elements into another crystal's structure, and relaxing or resizing it with learned potentials"}, "values": {"mean_charges_e": {"Ca": 1.43, "Ag": -0.93, "Al": 0.68}, "charges_of_unlike_sites_e": {"Ag1": -0.79, "Ag2": -1.0}, "mean_basin_volumes_Å3": {"Ca": 14.5, "Ag": 23.8, "Al": 15.7}}, "ground_state": {"method": "r²SCAN", "program": "our DFT code", "energy_above_hull_meV_per_atom": 0, "magnetic_order": "none"}, "notes_on_the_results": {"notes": ["The remaining notes are on the crystal's structure and ground state.", "Learned potentials relaxed some other structures of this formula and put them higher, and DFT didn't calculate them, so one may still be lower."]}, "run_times": {"this_property": ["Our DFT code, r²SCAN single point with Bader charges (6 atoms, 768 k-points): 18 s on 4 vCPUs (AMD EPYC)."]}}